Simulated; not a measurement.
{"formula": "Zr4Pt2O", "space_group": "Fd-3m", "property": "plasma frequency and Fermi velocity", "method": {"name": "r²SCAN", "program": "The DFT code and BoltzTraP2 26.3.1", "known_error": "In our tests on 28 metals, its plasma frequencies missed the measured ones by 13% in the median and were mostly too high, most of all in the magnets Fe and FeSn, at 1.7 and 2.6 times the measured."}, "notes": ["BoltzTraP2 interpolated the bands from 286 irreducible k-points. The sums over the Fermi surface are at 300 K, without spin–orbit coupling. The plasma frequency is Drude's, unscreened. All electrons are taken to have one mean free path λ, which isn't calculated. Correlations that make electrons heavier are left out."], "structure": {"origin_choice": 2, "cell": {"a": 12.53}, "sites": [["Zr", "16c", 0, 0, 0], ["Zr", "48f", 0.4393, 0.125, 0.125], ["Pt", "32e", 0.221, 0.221, 0.221], ["O", "16d", 0.5, 0.5, 0.5]], "relaxed_in": "r²SCAN", "starting_structure": "a guess, made by putting other elements into another crystal's structure, and relaxing or resizing it with learned potentials"}, "values": {"plasma_frequency_eV": 1.47, "rms_fermi_velocity_1e5_m_per_s": 1.35, "resistivity_times_mean_free_path_1e-16_ohm_m2": 32.8}, "ground_state": {"method": "r²SCAN", "program": "dft", "energy_above_hull_meV_per_atom": 12, "magnetic_order": "none"}, "notes_on_the_results": {"notes": ["On their own k-mesh, these sums have 0.79 states per eV and atom at the Fermi level."]}, "run_times": {"this_property": ["r²SCAN single point with band energies, 9 runs (28 atoms, 5×5×5 k-mesh): from 21 s (bands at 16 k-points) to 2.5 min (bands at 320 k-points) on 16 vCPUs (Intel Xeon), summing to 12 min.", "BoltzTraP2, band interpolation and Boltzmann transport, 5 runs (28 atoms, 15 bands): from 3 s (120 irreducible k-points) to 7 s (56 irreducible k-points) on 4 vCPUs (AMD EPYC), summing to 28 s.", "Together these used 3.4 vCPU-hours."]}}